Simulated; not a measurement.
{"series": "Adsorption of the hydrogen halides on Ge(100)-(2×1), with one Cl on each dimer atom", "what_changes": "the halogen", "about": "These values are gathered from the members' own records, and the series may have further members that aren't given here. A pair of members is compared in the methods that have both. The methods disagree on it if two put it in opposite orders, each by more than any stated margin, and it's otherwise too close to tell if one is within that margin. Signs are counted likewise. A percentage is null where the mean size is within the margin. Agreement between methods doesn't show that they're right.", "quantities": [{"quantity": "adsorption energy, in eV", "methods_and_checks": ["Plane-wave PAW DFT, with one adsorbate in a periodic slab's cell. A learned potential proposed the poses, r²SCAN+rVV10 relaxed the best, and the other functionals took its lowest structure, which they relaxed again on metals and left as it was elsewhere, so another form may be lower in them. Each value is for the lowest structure found in which the adsorbate stays whole, counted from the clean slab and the free adsorbate, and is negative for binding. A member that reacted in every start, or in effect in its lowest structure, is missing. Reactions weren't searched for and no barrier was calculated, so a member with no remark on a lower product may be only metastable too. Members can also differ in their cell, as each one's coverage shows, and unlike surfaces in their slab's thickness and in how fully they're ended."], "members": [{"member": "HF", "note": "0.8 per nm²; hydrogen-bonded, reaching below the outermost atoms; its class is unchecked against measurements", "r²SCAN+rVV10": -0.45, "rev-vdW-DF2": -0.34, "RPBE-D3": -0.23, "HSE06-D3": -0.32, "ωB97M-V": -0.44}, {"member": "HCl", "note": "0.8 per nm²; no bond to the surface; its class is unchecked against measurements", "r²SCAN+rVV10": -0.16, "rev-vdW-DF2": -0.14, "RPBE-D3": -0.14, "HSE06-D3": -0.16, "ωB97M-V": -0.15}, {"member": "HBr", "note": "0.8 per nm²; no bond to the surface; its class is unchecked against measurements", "r²SCAN+rVV10": -0.17, "rev-vdW-DF2": -0.14, "RPBE-D3": -0.16, "HSE06-D3": -0.19, "ωB97M-V": -0.17}], "agreement": {"margin": 0.05, "all methods": {"on_each_member's_sign": {"agree": 3, "disagree": 0}, "on_each_pair's_order": {"agree": 2, "disagree": 0, "too_close_to_tell": 1}}, "rev-vdW-DF2 against r²SCAN+rVV10": {"on_each_member's_sign": {"agree": 3, "disagree": 0}, "on_each_pair's_order": {"agree": 2, "disagree": 0, "too_close_to_tell": 1}, "mean_difference": 0.0533, "mean_absolute_difference_as_percent_of_the_mean_size": 20.5, "mean_absolute_difference_in_changes_between_members_as_percent_of_their_mean_size": 31.0}, "RPBE-D3 against r²SCAN+rVV10": {"on_each_member's_sign": {"agree": 3, "disagree": 0}, "on_each_pair's_order": {"agree": 2, "disagree": 0, "too_close_to_tell": 1}, "mean_difference": 0.0833, "mean_absolute_difference_as_percent_of_the_mean_size": 32.1, "mean_absolute_difference_in_changes_between_members_as_percent_of_their_mean_size": 72.4}, "HSE06-D3 against r²SCAN+rVV10": {"on_each_member's_sign": {"agree": 3, "disagree": 0}, "on_each_pair's_order": {"agree": 2, "disagree": 0, "too_close_to_tell": 1}, "mean_difference": 0.0367, "mean_absolute_difference_as_percent_of_the_mean_size": 19.2, "mean_absolute_difference_in_changes_between_members_as_percent_of_their_mean_size": 51.7}, "ωB97M-V against r²SCAN+rVV10": {"on_each_member's_sign": {"agree": 3, "disagree": 0}, "on_each_pair's_order": {"agree": 2, "disagree": 0, "too_close_to_tell": 1}, "mean_difference": 0.00667, "mean_absolute_difference_as_percent_of_the_mean_size": 2.6, "mean_absolute_difference_in_changes_between_members_as_percent_of_their_mean_size": 3.4}}}]}